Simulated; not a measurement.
{"formula": "Nb7Te12", "space_group": "C2/m", "property": "magnetic ground state among collinear orders", "method": {"name": "r²SCAN+rVV10", "program": "dft", "known_error": "On metals with no moment on V to Ni or in an f shell in our tests, it told rightly whether a magnet has a net moment or is an antiferromagnet in 4 of 7, gave moments to 7 of 18 that have no magnetic order, and made weak magnets' moments several times too large. Its competing phases and elements may have used any of our builds. Put on one zero, their energies agreed within 0.13 meV per atom in nine of ten, but about one magnetic run in fifty ended in another state."}, "notes": ["The moments are spins alone, and a site's is that within a sphere whose radius is about 0.4 of its atom's shortest bond.", "A label such as Nb1 counts that element's sites, in the structure's order.", "The values with spin–orbit coupling rest on a further run, with no atom moved and the spins started along c. All the others leave it out.", "r²SCAN+rVV10 can give a metal moments that are too large, or that the real one lacks, and can choose the wrong order."], "caution": "Some of these results are doubtful; see the notes after them.", "structure": {"cell": {"a": 6.427, "b": 11.131, "c": 14.154, "beta": 98.71}, "sites": [["Nb", "2a", 0, 0, 0], ["Nb", "4i", 0.0831, 0, 0.2491], ["Nb", "8j", 0.084, 0.3334, 0.2518], ["Te", "4i", 0.2042, 0, 0.6199], ["Te", "4i", 0.3002, 0, 0.8777], ["Te", "8j", 0.2113, 0.1705, 0.1223], ["Te", "8j", 0.2077, 0.3345, 0.6198]], "relaxed_in": "r²SCAN+rVV10", "starting_structure": "a guess, made by putting other elements into a known structure and scaling its cell"}, "values": {"magnetic_order": "antiferromagnetic", "kind_of_order_is_decided_in_this_method": false, "net_moment_μB_per_formula_unit": 0.0, "site_moments_μB": {"Nb1": [1.13, -1.13], "Nb2": [0.11, -0.11], "Nb3": [0.11, -0.11]}, "with_spin_orbit": {"sizes_of_spin_moments_μB": {"Nb": {"from": 0.09, "to": 1.12}}}, "without_it_on_the_same_k_points": {"sizes_of_spin_moments_μB": {"Nb": {"from": 0.07, "to": 1.12}}}, "list_of_orders": [{"order": "parallel spins", "energy_meV_per_magnetic_atom": 0}, {"order": "the ground state's order (spins opposed in none of the Nb1–Nb1 pairs at 6.43 Å and all at 14.15 Å)", "energy_meV_per_magnetic_atom": 0.8}, {"order": "spins opposed in 1/3 of the Nb1–Nb1 pairs at 6.43 Å and none at 14.15 Å", "energy_meV_per_magnetic_atom": 8.7}, {"order": "spins opposed in 2/3 of the Nb1–Nb1 pairs at 6.43 Å and none at 14.15 Å", "energy_meV_per_magnetic_atom": 15.1}]}, "ground_state": {"method": "r²SCAN+rVV10", "program": "dft", "energy_above_hull_meV_per_atom": 15}, "notes_on_the_results": {"notes": ["By their coarse meshes of k-points, the list's energies can be several meV off.", "The magnetic order is undecided, since the lowest states are too close to rank with confidence. One of them has a net moment of 0.5 μB per formula unit, and the values are for another. Spins are parallel out to 12.85 Å, and opposed in all of the Nb1–Nb1 pairs at 14.15 Å and in all at 14.63 Å. The spins form alternating (001) layers, 14.0 Å apart. With its spins parallel, the net moment is 0.50 μB per formula unit, which counts the spin outside the spheres too.", "This is the lowest state found from eight collinear starts. The list's distances and energies, per magnetic atom, are from rougher runs with fewer k-points, on the structure relaxed from parallel spins. With the two compared states relaxed and with the full k-points, this state lies 3.2 meV per magnetic atom below parallel spins. The list leaves out further states, from +15.3 up. The atoms that count as magnetic here are 1/7 of the Nb."]}}